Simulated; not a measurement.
{"series": "Al6Re (space group Cmcm) with any excess held in solution", "what_changes": "the composition", "about": "These values are gathered from the members' own records, and the series may have further members that aren't given here. A pair of members is compared in the methods that have both. The methods disagree on it if two put it in opposite orders, each by more than any stated margin, and it's otherwise too close to tell if one is within that margin. Signs are counted likewise. A percentage is null where the mean size is within the margin. Agreement between methods doesn't show that they're right.", "quantities": [{"quantity": "the activation energy for carrying Al through the bulk, in the direction where it's least, in eV", "methods_and_checks": ["Plane-wave DFT, on the structures of each member's meta-GGA, which began from a learned potential's search. PBEsol and RPBE are single points. An activation energy is the slope of the net transport's Arrhenius plot at 300 °C, with dilute defects in equilibrium, and includes their formation. In a compound a tracer's can be lower. This method missed its lab check. The main method differed from the measured values of 12 energies of vacancies' formation and migration by 12% on average; 5 elements' activation energies of self-diffusion by 3% on average; 5 elements' diffusion coefficients at high temperatures by a factor of 6.9 on average (all too low); 7 tracers' activation energies in compounds by 27% on average (5 too high); and 4 tracers' diffusion coefficients in compounds by a factor of 110 on average (all too low). Those are in Al, Co, Cu, Mo, MoSi2, Ni2Si, Ni3Al, NiAl, TiAl and W, and we found no firm value for Ru, Rh or Ir. Only the compounds' tracers were outside our limits. Compounds were taken as exactly stoichiometric, though a slight excess of one element can move their energies by more than these misses."], "members": [{"member": "0.2 at.% more Re", "note": "For the Re interstitial: The potential's search left paths untried or unsettled that might be lower.", "r²SCAN": 1.44, "PBEsol": 1.38, "RPBE": 1.2}, {"member": "stoichiometric", "note": "For the Re interstitial: The potential's search left paths untried or unsettled that might be lower.", "r²SCAN": 1.73, "PBEsol": 1.65, "RPBE": 1.45}, {"member": "0.2 at.% more Al", "note": "For the Re vacancy: The potential's search left paths untried or unsettled that might be lower.", "r²SCAN": 1.62, "PBEsol": 1.58, "RPBE": 1.59}], "agreement": {"margin": 0.05, "all methods": {"on_each_member's_sign": {"agree": 3, "disagree": 0}, "on_each_pair's_order": {"agree": 2, "disagree": 1}}, "PBEsol against r²SCAN": {"on_each_member's_sign": {"agree": 3, "disagree": 0}, "on_each_pair's_order": {"agree": 3, "disagree": 0}, "mean_difference": -0.06, "mean_absolute_difference_as_percent_of_the_mean_size": 3.8, "mean_absolute_difference_in_changes_between_members_as_percent_of_their_mean_size": 13.8}, "RPBE against r²SCAN": {"on_each_member's_sign": {"agree": 3, "disagree": 0}, "on_each_pair's_order": {"agree": 2, "disagree": 1}, "mean_difference": -0.183, "mean_absolute_difference_as_percent_of_the_mean_size": 11.5, "mean_absolute_difference_in_changes_between_members_as_percent_of_their_mean_size": 86.2}}}, {"quantity": "the activation energy for carrying Re through the bulk, in the direction where it's least, in eV", "methods_and_checks": ["Plane-wave DFT, on the structures of each member's meta-GGA, which began from a learned potential's search. PBEsol and RPBE are single points. An activation energy is the slope of the net transport's Arrhenius plot at 300 °C, with dilute defects in equilibrium, and includes their formation. In a compound a tracer's can be lower. This method missed its lab check. The main method differed from the measured values of 12 energies of vacancies' formation and migration by 12% on average; 5 elements' activation energies of self-diffusion by 3% on average; 5 elements' diffusion coefficients at high temperatures by a factor of 6.9 on average (all too low); 7 tracers' activation energies in compounds by 27% on average (5 too high); and 4 tracers' diffusion coefficients in compounds by a factor of 110 on average (all too low). Those are in Al, Co, Cu, Mo, MoSi2, Ni2Si, Ni3Al, NiAl, TiAl and W, and we found no firm value for Ru, Rh or Ir. Only the compounds' tracers were outside our limits. Compounds were taken as exactly stoichiometric, though a slight excess of one element can move their energies by more than these misses."], "members": [{"member": "0.2 at.% more Re", "note": "For the Re interstitial: The potential's search left paths untried or unsettled that might be lower.", "r²SCAN": 2.34, "PBEsol": 2.32, "RPBE": 2.31}, {"member": "stoichiometric", "note": "For the Re interstitial: The potential's search left paths untried or unsettled that might be lower.", "r²SCAN": 3.95, "PBEsol": 3.79, "RPBE": 3.82}, {"member": "0.2 at.% more Al", "note": "For the Re vacancy: The potential's search left paths untried or unsettled that might be lower.", "r²SCAN": 3.46, "PBEsol": 3.37, "RPBE": 3.21}], "agreement": {"margin": 0.05, "all methods": {"on_each_member's_sign": {"agree": 3, "disagree": 0}, "on_each_pair's_order": {"agree": 3, "disagree": 0}}, "PBEsol against r²SCAN": {"on_each_member's_sign": {"agree": 3, "disagree": 0}, "on_each_pair's_order": {"agree": 3, "disagree": 0}, "mean_difference": -0.09, "mean_absolute_difference_as_percent_of_the_mean_size": 2.8, "mean_absolute_difference_in_changes_between_members_as_percent_of_their_mean_size": 8.7}, "RPBE against r²SCAN": {"on_each_member's_sign": {"agree": 3, "disagree": 0}, "on_each_pair's_order": {"agree": 3, "disagree": 0}, "mean_difference": -0.137, "mean_absolute_difference_as_percent_of_the_mean_size": 4.2, "mean_absolute_difference_in_changes_between_members_as_percent_of_their_mean_size": 13.7}}}, {"quantity": "the activation energy for carrying whole formula units through the bulk, in the direction where it's least, in eV", "methods_and_checks": ["Plane-wave DFT, on the structures of each member's meta-GGA, which began from a learned potential's search. PBEsol and RPBE are single points. An activation energy is the slope of the net transport's Arrhenius plot at 300 °C, with dilute defects in equilibrium, and includes their formation. In a compound a tracer's can be lower. This method missed its lab check. The main method differed from the measured values of 12 energies of vacancies' formation and migration by 12% on average; 5 elements' activation energies of self-diffusion by 3% on average; 5 elements' diffusion coefficients at high temperatures by a factor of 6.9 on average (all too low); 7 tracers' activation energies in compounds by 27% on average (5 too high); and 4 tracers' diffusion coefficients in compounds by a factor of 110 on average (all too low). Those are in Al, Co, Cu, Mo, MoSi2, Ni2Si, Ni3Al, NiAl, TiAl and W, and we found no firm value for Ru, Rh or Ir. Only the compounds' tracers were outside our limits. Compounds were taken as exactly stoichiometric, though a slight excess of one element can move their energies by more than these misses."], "members": [{"member": "0.2 at.% more Re", "note": "For the Re interstitial: The potential's search left paths untried or unsettled that might be lower.", "r²SCAN": 2.34, "PBEsol": 2.32, "RPBE": 2.31}, {"member": "stoichiometric", "note": "For the Re interstitial: The potential's search left paths untried or unsettled that might be lower.", "r²SCAN": 3.95, "PBEsol": 3.79, "RPBE": 3.82}, {"member": "0.2 at.% more Al", "note": "For the Re vacancy: The potential's search left paths untried or unsettled that might be lower.", "r²SCAN": 3.46, "PBEsol": 3.37, "RPBE": 3.21}], "agreement": {"margin": 0.05, "all methods": {"on_each_member's_sign": {"agree": 3, "disagree": 0}, "on_each_pair's_order": {"agree": 3, "disagree": 0}}, "PBEsol against r²SCAN": {"on_each_member's_sign": {"agree": 3, "disagree": 0}, "on_each_pair's_order": {"agree": 3, "disagree": 0}, "mean_difference": -0.09, "mean_absolute_difference_as_percent_of_the_mean_size": 2.8, "mean_absolute_difference_in_changes_between_members_as_percent_of_their_mean_size": 8.7}, "RPBE against r²SCAN": {"on_each_member's_sign": {"agree": 3, "disagree": 0}, "on_each_pair's_order": {"agree": 3, "disagree": 0}, "mean_difference": -0.137, "mean_absolute_difference_as_percent_of_the_mean_size": 4.2, "mean_absolute_difference_in_changes_between_members_as_percent_of_their_mean_size": 13.7}}}]}